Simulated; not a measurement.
{"film": "amorphous In–Zn oxide (In:Zn = 1:1)", "defect": "an added N₂ molecule", "series": "N₂ molecules in amorphous In–Zn oxide (In:Zn = 1:1), from site to site", "method": "Plane-wave PAW DFT in our DFT code, at the one k-point (¼, ¼, ¼) and at the film's own fixed lattice. r²SCAN found the structures, with the middle of a smooth cutoff at 330 eV in the searches and then at 540 eV. HSE06, DD-PBE0 and HISS are single points at those structures, at 510 eV. DD-PBE0 has 1/ε∞ = 0.248 of exact exchange, by the film's calculated ε∞, and HISS is a double range-separated hybrid. An even number of electrons was relaxed without spin, and then tested for a lower magnetic state in r²SCAN, but not in the hybrids. \"HSE06, relaxed\" is no single point, but has each structure converged again in HSE06. At each charge DFT relaxed starting structures about the site. Where a first round of those gave a form of the wanted sort, with an even number of electrons, a learned potential proposed more. The lowest form of that sort was taken, which needn't be the lowest in the cell. Where hops were searched, it then settled, step by step, into any lower minimum that it reaches with its charge kept, either over less than 0.2 eV or, if that minimum is no hop away, by a way no higher than its lowest hop. The film wasn't annealed about it. Only whole, neutral N₂ was searched. The first starts lay within about 3.5 Å of the chosen O, and were followed wherever they relaxed to. No dispersion correction was added, which would lower a molecule's energy in the film. Its turning and rattling are treated as harmonic vibrations, which is crude in a wide void. A hop moves the defect by over 1.5 Å, or changes which anions are bonded to each other. It keeps its charge all the way, and in r²SCAN has a barrier back of at least 0.15 eV. Ways on which the charge leaves for a band weren't aimed at, and don't count. A hop may only cross the void that it's in, and leaving that can take several times as much, so the lowest doesn't show how mobile it is. It starts beside its cell's widest void, so the barriers to leaving that are probably higher than those between narrower places. A hop's barrier is r²SCAN's highest saddle over the start, with no zero-point energy or correction for images. Where it has several, those within 0.1 eV of that one were tested too, and some lower ones, as where its prefactor is large. Its rate adds the waiting time over any of them that lengthens the wait by a quarter or more in some method. An untested one may still be the slowest. A rate is along that one way, and counts no time in any minimum but the start. A hop's end may fall further. A single hop may be undone, so these aren't the activation energies of diffusion. Climbing-image nudged elastic bands (NEBs) ran towards the likeliest neighbouring minima. A saddle was sought at each hump, and any that converged was relaxed down both sides, until saddles, or NEBs with no hump, joined the two ends, or a few rounds had run. The lowest hops found are given, with each sort of end in turn. Rates are from harmonic transition-state theory with quantum modes and no thermal expansion, times Skodje and Truhlar's tunnelling factor for a parabolic barrier. A prefactor is one saddle's rate divided by exp(−barrier/kT), so it includes the zero-point energy, which the barrier leaves out. Every method's rate has r²SCAN's prefactor, in which any other mode within 15 cm⁻¹ of zero counts as 15. The modes are the whole cell's, at the lower cutoff. Structures and charges are r²SCAN's. A way that was still unjoined after a few rounds of NEBs was dropped, unless those put it under every joined hop, in which case more were run. In, Ga and Zn count as bonded to O, F or N within 2.65, 2.35 and 2.5 Å, and to Cl within 0.35 more. Two anions are bonded within 2.1 Å, or 2.3 with Cl. A metal's count of O leaves out an added O₂. Its bond to O is broken or made if it passes that length by 0.15 Å on both sides.", "film's_making": "The film is modelled by 7 cubic, periodic and stoichiometric cells of 162 atoms, with no surface and no hydrogen of their own. A learned potential cooled each from a melt, at 10 K/ps from 1,900 to 700 K, at no pressure. 5 more of this film's cells were dropped for beginning to crystallise. r²SCAN relaxed the cells to zero pressure, though a cube keeps a shear stress of about 1 GPa, and aged them: it put a vacancy (neutral, and +2) or a proton at each O, or a hydride beside each metal atom, relaxed, undid that and relaxed again, and kept any form that was over 0.04 eV lower with no O–O or metal–metal bond. A wider search can still find lower ones. A sputtered or ALD film isn't made so, and its structure may differ.", "known_errors": "At 14 sites of seven such defects in two compositions, r²SCAN's search was repeated with about twice the starts and paths. Two, of F and Cl in an O's place, found lower starts and hadn't ended. Of the others' 14 lowest barriers, eight stayed within 0.05 eV, and six fell, by 3 to 23%, so a lower hop is often missed. Converged again in cells four times as large, in r²SCAN at the lower cutoff, 13 barriers moved by 0.06 eV (root mean square; 4% of their mean), and one of them by about 20%. Another, which moves 26 atoms, didn't converge there. At the same structures, 94 r²SCAN barriers, none of them O₂'s, differed in VASP by 0.05 eV (root mean square; 4% of their mean), and the oxide ion's by 9%. Against the RPA at the same structures, 131 barriers of F, Cl, N₂ and the oxide ion differed by 8% in r²SCAN, 4% in HSE06, 5% in DD-PBE0 and 14% in HISS (root mean squares, over their mean of 1.3 eV). These defects' prefactors weren't tested, and nor was the harmonic approximation.", "lab_check": "We know of no measured barrier or rate that is surely this defect's, so these values are unchecked.", "cell": {"atoms": "In36 Zn36 O90", "side_Å": 12.79, "film's_density_g/cm³": 6.32}, "site": "cell 5, site 143, an O that was chosen beside its cell's widest void", "charges": [{"charge": "0", "start": {"it_is": "an N₂ molecule", "bonds": ["N–N at 1.096 Å"], "its_anions": [{"atom": "N", "its_metals_(and_how_many_O_each_has)": "none", "Bader_charge_e": -0.07}, {"atom": "N", "its_metals_(and_how_many_O_each_has)": "Zn at 2.49 Å (5 O)", "Bader_charge_e": -0.04}]}, "search": "12 relaxations at neighbouring places, 8 NEBs and 5 saddles, some of which may be the same", "hops": [{"hop": "N₂ moves to another place", "its_move_Å": 4.34, "saddles_on_the_way": 2, "film's_change": {"furthest_move": "N by 4.37 Å", "move_over_0.5_Å": "2 N, 2 Zn, 4 O and 1 In", "bonds_broken": "1 In–O and 4 Zn–O", "bonds_made": "1 In–O and 5 Zn–O"}, "saddle": {"its_unstable_mode_moves_most": "N", "bonds": ["N–N at 1.104 Å"], "its_anions": [{"atom": "N", "its_metals_(and_how_many_O_each_has)": "none", "Bader_charge_e": 0.01}, {"atom": "N", "its_metals_(and_how_many_O_each_has)": "Zn at 2.29 Å (4 O)", "Bader_charge_e": -0.14}], "atoms_within_3.5_Å_of_the_moving_N_xyz": "N 0.00 0.00 0.00; N 1.10 0.10 -0.01; Zn -0.32 0.04 2.26; O -0.07 -1.85 1.77; O 1.43 -0.54 -2.17; Zn -0.09 2.65 0.60; O -0.01 2.51 -1.33; Zn 0.76 1.19 -2.48; O -0.12 1.86 2.25; Zn 0.83 -3.24 0.72", "imaginary_wavenumber_cm⁻¹": 104}, "end": {"it_is": "an N₂ molecule", "bonds": ["N–N at 1.100 Å"], "its_anions": [{"atom": "N", "its_metals_(and_how_many_O_each_has)": "Zn at 2.38 Å (4 O)", "Bader_charge_e": -0.01}, {"atom": "N", "its_metals_(and_how_many_O_each_has)": "In at 2.40 Å (5 O)", "Bader_charge_e": -0.13}]}, "end_over_the_start_eV": {"r²SCAN": 1.34, "HSE06": 1.36, "DD-PBE0": 1.38, "HISS": 1.47, "HSE06, relaxed": 1.36}, "barrier_eV": {"r²SCAN": 2.15, "HSE06": 2.1, "DD-PBE0": 2.11, "HISS": 2.18, "HSE06, relaxed": 2.1}, "barrier's_range_across_methods": {"eV": 0.08, "percent_of_their_mean": 4}, "zero-point_change_eV": 0.03, "rates": {"100 °C": {"prefactor_THz": 0.53, "log10_of_the_rate_per_second": {"r²SCAN": -17.4, "HSE06": -16.6, "DD-PBE0": -16.8, "HISS": -17.7, "HSE06, relaxed": -16.6}, "range_in_decades": 1.1}, "250 °C": {"prefactor_THz": 0.59, "log10_of_the_rate_per_second": {"r²SCAN": -9.0, "HSE06": -8.4, "DD-PBE0": -8.6, "HISS": -9.2, "HSE06, relaxed": -8.5}, "range_in_decades": 0.8}, "400 °C": {"prefactor_THz": 0.62, "log10_of_the_rate_per_second": {"r²SCAN": -4.3, "HSE06": -3.9, "DD-PBE0": -4.0, "HISS": -4.5, "HSE06, relaxed": -3.9}, "range_in_decades": 0.6}}}], "barriers_of_the_other_hops_that_were_found,_in_r²SCAN_at_the_lower_cutoff_eV": [2.86]}], "note_on_the_runs": "A run of rough relaxations has up to four, with the time of all and the steps of the longest.", "run_times": ["rough r²SCAN relaxations of a search, in our DFT code, 3 runs (164 atoms): 529 to 726 s each on 4 vCPUs (AMD EPYC).", "rough r²SCAN bands, with their saddles and descents, in our DFT code, 8 runs (164 atoms): 356 to 8,561 s each on 4 vCPUs (AMD EPYC, Intel Xeon).", "r²SCAN saddle search and single point, in our DFT code (164 atoms): 408 s on 8 vCPUs (Intel Xeon).", "single points in HSE06, DD-PBE0, HISS, with the search for lower states, in our DFT code, 2 runs (164 atoms): 41 to 65 s each on one H100.", "HSE06 saddle search and single point, in our DFT code (164 atoms): 33 s on one H100.", "r²SCAN relaxation and single point, in our DFT code (164 atoms): 343 s on 8 vCPUs (Intel Xeon).", "HSE06 relaxation and single point, in our DFT code (164 atoms): 34 s on one H100.", "the whole cell's rough r²SCAN force constants, by finite differences, in our DFT code, 2 runs (164 atoms): 195 to 221 s each on one H100."]}